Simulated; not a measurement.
{"material": "Pnma Sr₂Sn(001) on P-3m1 HfSe₂(0001)", "family": "junctions of semiconductors and insulators", "design": {"substrate": "HfSe2", "film": "Sr2Sn", "fit": 1}, "method": "One abrupt interface between two stoichiometric slabs in vacuum, at 0 K, with the film strained to the substrate. Indices are on the axes of each space group's standard setting. Each crystal was relaxed beforehand in r²SCAN+rVV10 in VASP. The learned potential PET-MAD ranked its faces and endings, and with D3 chose the arrangement, and but for magnetic metals and some other magnets set the film's thinning and inner displacements and each slab's far face, which DFT holds as they are. r²SCAN+rVV10 in our DFT code (PAW, 480 eV, dipole correction) relaxed up to 6 Å on each side of the interface, and the same atoms of each slab alone, for up to three pairs of endings. The values are those of the pair with the highest work of separation less the cost of its two cuts, which is the potential's less what the bare slabs gain in DFT. Band edges are those of the unstrained bulk crystals in HSE06, plus any spin–orbit shift from r²SCAN in VASP, lined up by the atoms' potentials in each slab's middle, and followed to the interface along any field there.", "check_against_measurements": {"summary": "The valence offsets were compared with published measurements on 103 pairs, whatever face was measured, and the conduction offsets on 40, many of them derived from measured gaps. They were 0.91 and 0.93 eV off (root mean square). Half of the valence offsets were within 0.38 eV, but 19 missed by over 1 eV, and the worst by 3.9 eV. Sorted afterwards, those with a face that is said to be made neutral by a partly filled plane, or with a warning of a field, did no better than predicting no change, and those with a gap of over 6 eV were about 1.2 eV off. The work and the dipole are unchecked. About a fifth of the library was added after this comparison: most of its magnets, ordered alloys and semimetals, every crystal of over 24 atoms, and those with Pr, Nd or a noble gas.", "properties": {"valence offset": {"bar": "missed, with a mean error in a change of 0.92 eV, against a bar of 0.35 and 1.76 for predicting no change", "least_change_taken_as_resolved": "0.95 eV"}, "conduction offset": {"bar": "missed, with a mean error in a change of 0.70 eV, against a bar of 0.35 and 1.42 for predicting no change", "least_change_taken_as_resolved": "0.95 eV"}}}, "warnings": ["Nothing tests how far the two crystals would react in time, or whether this interface could be grown. Other faces, endings or oxygen contents can give very different values."], "caution": "Some of these results are doubtful; see the notes after them.", "substrate": {"formula": "HfSe2", "space_group": "P-3m1", "lattice_lengths_A": [3.755, 3.755, 6.19], "face": "(0001)", "cells_in_the_ending": 1, "outer_planes_before_relaxing": "Se, Hf at 1.6 Å", "on_the_relaxed_bare_face": "each element's outermost atom lies at a depth of 0.0 Å for Se and 1.6 Å for Hf", "hse06_gap_eV": 1.0, "r2scan_rvv10_gap_without_spin_orbit_coupling_eV": 0.78, "spin_orbit_coupling_included": true, "bare_ionisation_energy_eV": 5.86, "bare_electron_affinity_eV": 4.87}, "film": {"formula": "Sr2Sn", "space_group": "Pnma", "lattice_lengths_A": [8.388, 5.35, 10.078], "face": "(001)", "cells_in_the_ending": 1, "outer_planes_before_relaxing": "Sr, Sn at 0.7 Å, Sr at 1.1 Å, Sr at 2.6 Å", "on_the_relaxed_bare_face": "each element's outermost atom lies at a depth of 0.0 Å for Sr and 0.8 Å for Sn", "note": "The lattice lengths are the unstrained crystal's, and the bare levels the strained film's.", "hse06_gap_eV": 0.53, "r2scan_rvv10_gap_without_spin_orbit_coupling_eV": 0.47, "spin_orbit_coupling_included": true, "bare_ionisation_energy_eV": 2.67, "bare_electron_affinity_eV": 2.15}, "fit": "3 cells of Sr₂Sn(001) on 11 of HfSe₂(0001), with [1-10] along [5-4-10], in 134.3 Å² and 222 atoms; the film is strained by +2.1% and −2.3% in the plane and +0.1% along its normal", "values": {"valence_offset_eV": 0.79, "conduction_offset_eV": 0.31, "work_of_separation_J_per_m2": 0.87, "shortest_distance_across_A": 2.95, "interface_dipole_eV": -2.41, "alignment": "staggered (type II), with the lower conduction edge in HfSe₂ and the higher valence edge in Sr₂Sn"}, "standard_errors": {"valence_offset_eV": 0.2, "conduction_offset_eV": 0.2, "interface_dipole_eV": 0.2}, "definitions": {"valence_offset_eV": "The film's valence edge less the substrate's.", "conduction_offset_eV": "The film's conduction edge less the substrate's.", "work_of_separation_J_per_m2": "The energy to part the interface into two relaxed slabs, with the film still strained.", "shortest_distance_across_A": "The shortest distance between an atom of the substrate and one of the film.", "interface_dipole_eV": "How far joining raises the film's levels against the substrate's, from where a common vacuum level puts them.", "standard_errors": "Rough allowances for tied endings, a field in a slab, charge in r²SCAN's bands or a semimetal's gap on the k-mesh. They aren't statistical, and leave out the method's own error."}, "search": ["the learned potential PET-MAD, with D3's dispersion, relaxed 32 placings, and has a work of separation of 0.98 J/m² for this one", "HfSe₂ ends, before relaxing and in one cell of its face, in Se, Hf at 1.6 Å", "Sr₂Sn ends, before relaxing and in one cell of its face, in Sr, Sn at 0.7 Å, Sr at 1.1 Å, Sr at 2.6 Å"], "other_endings": [], "bonding": "shortest distance across 2.95 Å (Sr–Se, the film's atom first); contacts within 1.17 times their covalent radii and 0.7 Å of both atoms' shortest: Sr–Se 11.2 per nm² at 2.95–3.55 Å", "structure": {"cell_A": [[-1.877, 9.755, 0.0], [-13.142, -3.252, 0.0], [0.0, 0.0, 61.44]], "symbols": "Se Hf Se Se Hf Se Se Hf Se Se Hf Se Se Hf Se Se Hf Se Se Hf Se Se Hf Se Se Hf Se Se Hf Se Se Hf Se Se Hf Se Se Hf Se Se Hf Se Se Hf Se Se Hf Se Se Hf Se Se Hf Se Se Hf Se Se Hf Se Se Hf Se Se Hf Se Se Hf Se Se Hf Se Se Hf Se Se Hf Se Se Hf Se Se Hf Se Se Hf Se Se Hf Se Se Hf Se Se Hf Se Se Hf Se Se Hf Se Se Hf Se Se Hf Se Se Hf Se Se Hf Se Se Hf Se Se Hf Se Se Hf Se Se Hf Se Se Hf Se Se Hf Se Sr Sn Sr Sr Sn Sr Sr Sn Sr Sr Sn Sr Sr Sn Sr Sr Sn Sr Sr Sn Sr Sr Sn Sr Sr Sn Sr Sr Sn Sr Sr Sn Sr Sr Sn Sr Sr Sn Sr Sr Sn Sr Sr Sn Sr Sr Sn Sr Sr Sn Sr Sr Sn Sr Sr Sn Sr Sr Sn Sr Sr Sn Sr Sr Sn Sr Sr Sn Sr Sr Sn Sr Sr Sn Sr Sr Sn Sr Sr Sn Sr Sr Sn Sr Sr Sn Sr Sr Sn Sr", "substrate_atoms": 132, "positions_from_the_learned_potential_A": [[-9.39, 1.08, 6.94], [-11.27, -0.01, 8.49], [-11.27, 2.17, 10.04], [-9.39, 1.08, 13.15], [-11.26, -0.0, 14.7], [-11.26, 2.17, 16.26], [-9.39, 1.08, 19.34], [-11.26, -0.0, 20.89], [-11.26, 2.17, 22.45], [-9.38, 1.08, 25.52], [-11.31, -0.02, 26.99], [-11.24, 2.18, 28.66], [-11.27, 4.33, 6.94], [-13.15, 3.25, 8.49], [-13.14, 5.42, 10.04], [-11.26, 4.34, 13.15], [-13.14, 3.25, 14.7], [-13.14, 5.42, 16.26], [-11.26, 4.34, 19.34], [-13.14, 3.25, 20.89], [-13.14, 5.42, 22.45], [-11.27, 4.3, 25.49], [-13.17, 3.26, 27.01], [-13.13, 5.39, 28.67], [-5.63, 1.08, 6.94], [-7.51, -0.01, 8.49], [-7.51, 2.17, 10.04], [-5.63, 1.08, 13.15], [-7.51, -0.0, 14.7], [-7.51, 2.17, 16.26], [-5.63, 1.08, 19.34], [-7.51, -0.0, 20.89], [-7.51, 2.17, 22.45], [-5.64, 1.06, 25.53], [-7.53, -0.01, 27.06], [-7.53, 2.13, 28.76], [-7.51, 4.33, 6.94], [-9.39, 3.25, 8.49], [-9.39, 5.42, 10.04], [-7.51, 4.34, 13.15], [-9.39, 3.25, 14.7], [-9.39, 5.42, 16.26], [-7.51, 4.34, 19.34], [-9.39, 3.25, 20.89], [-9.39, 5.42, 22.45], [-7.51, 4.32, 25.53], [-9.37, 3.26, 27.05], [-9.39, 5.42, 28.67], [-9.39, 7.59, 6.94], [-11.27, 6.5, 8.49], [-9.39, -1.08, 10.04], [-9.39, 7.59, 13.15], [-11.26, 6.5, 14.7], [-9.39, -1.08, 16.26], [-9.39, 7.59, 19.34], [-11.26, 6.5, 20.89], [-9.39, -1.08, 22.45], [-9.37, 7.57, 25.53], [-11.25, 6.45, 27.03], [-9.46, -1.12, 28.56], [-1.88, 1.08, 6.94], [-3.76, -0.01, 8.49], [-3.76, 2.17, 10.04], [-1.88, 1.08, 13.15], [-3.75, -0.0, 14.7], [-3.75, 2.17, 16.26], [-1.88, 1.08, 19.34], [-3.75, -0.0, 20.89], [-3.75, 2.17, 22.45], [-1.9, 1.05, 25.53], [-3.77, 0.01, 27.07], [-3.74, 2.18, 28.65], [-3.76, 4.33, 6.94], [-5.64, 3.25, 8.49], [-5.63, 5.42, 10.04], [-3.75, 4.34, 13.15], [-5.63, 3.25, 14.7], [-5.63, 5.42, 16.26], [-3.75, 4.34, 19.34], [-5.63, 3.25, 20.89], [-5.63, 5.42, 22.45], [-3.77, 4.31, 25.52], [-5.64, 3.22, 27.06], [-5.64, 5.35, 28.62], [-5.63, 7.59, 6.94], [-7.51, 6.5, 8.49], [-5.63, -1.08, 10.04], [-5.63, 7.59, 13.15], [-7.51, 6.5, 14.7], [-5.63, -1.08, 16.26], [-5.63, 7.59, 19.34], [-7.51, 6.5, 20.89], [-5.63, -1.08, 22.45], [-5.66, 7.6, 25.54], [-7.54, 6.48, 27.07], [-5.63, -1.08, 28.75], [-11.27, -2.17, 6.94], [-1.88, 9.75, 8.49], [-13.14, -1.08, 10.04], [-11.26, -2.17, 13.15], [0.0, 0.0, 14.7], [-13.14, -1.08, 16.26], [-11.26, -2.17, 19.34], [0.0, 0.0, 20.89], [-13.14, -1.08, 22.45], [-11.27, -2.2, 25.51], [-13.14, -3.22, 27.07], [-13.13, -1.07, 28.67], [-13.14, 1.08, 6.94], [-1.88, 3.25, 8.49], [-1.88, 5.42, 10.04], [-13.14, 1.08, 13.15], [-1.88, 3.25, 14.7], [-1.88, 5.42, 16.26], [-13.14, 1.08, 19.34], [-1.88, 3.25, 20.89], [-1.88, 5.42, 22.45], [-13.16, 1.09, 25.48], [-1.86, 3.23, 27.03], [-1.93, 5.43, 28.61], [-1.88, 7.59, 6.94], [-3.76, 6.5, 8.49], [-3.76, 8.67, 10.04], [-1.88, 7.59, 13.15], [-3.75, 6.5, 14.7], [-3.75, 8.67, 16.26], [-1.88, 7.59, 19.34], [-3.75, 6.5, 20.89], [-3.75, 8.67, 22.45], [-1.9, 7.61, 25.51], [-3.78, 6.49, 27.02], [-3.73, 8.67, 28.72], [-2.42, 6.49, 54.5], [-4.26, 9.16, 53.72], [-6.13, 4.63, 53.74], [-14.54, 5.69, 52.05], [-3.27, 4.42, 51.86], [-4.96, 7.45, 50.96], [-6.51, 3.7, 49.64], [-1.72, 8.16, 48.84], [-3.01, 5.04, 48.54], [-4.51, 8.54, 47.04], [-5.8, 5.42, 46.74], [-14.15, 6.64, 45.94], [-2.57, 6.1, 44.6], [-2.35, -0.54, 43.8], [-6.08, 4.75, 43.5], [-14.58, 5.58, 41.99], [-3.29, 4.37, 41.7], [-4.95, 7.49, 40.9], [-6.51, 3.7, 39.55], [-1.72, 8.16, 38.75], [-3.01, 5.04, 38.45], [-4.51, 8.54, 36.95], [-5.8, 5.42, 36.65], [-14.15, 6.64, 35.85], [-2.56, 6.22, 34.51], [-2.4, -0.56, 33.68], [-6.11, 4.6, 33.49], [-14.68, 5.65, 31.4], [-3.27, 4.47, 31.94], [-5.3, 7.2, 30.95], [-10.55, 1.07, 54.5], [-12.39, 3.74, 53.72], [-1.12, 2.47, 53.74], [-9.53, 3.52, 52.05], [-11.41, -1.0, 51.86], [-13.09, 2.03, 50.96], [-1.5, 1.53, 49.64], [-9.86, 2.74, 48.84], [-11.14, -0.38, 48.54], [-12.65, 3.13, 47.04], [-0.79, 3.26, 46.74], [-9.14, 4.47, 45.94], [-10.71, 0.68, 44.6], [-12.37, 3.8, 43.8], [-1.07, 2.58, 43.5], [-9.58, 3.41, 41.99], [-11.42, -1.05, 41.7], [-13.08, 2.07, 40.9], [-1.5, 1.53, 39.55], [-9.86, 2.74, 38.75], [-11.14, -0.38, 38.45], [-12.65, 3.13, 36.95], [-0.79, 3.26, 36.65], [-9.14, 4.47, 35.85], [-10.62, 0.75, 34.47], [-12.42, 3.6, 33.59], [-1.11, 2.48, 33.48], [-9.47, 3.42, 31.27], [-11.35, -1.12, 31.98], [-13.19, 1.5, 30.86], [-5.55, -1.1, 54.5], [-7.38, 1.57, 53.72], [-11.14, 6.8, 53.74], [-4.52, 1.35, 52.05], [-8.28, 6.59, 51.86], [-8.09, -0.14, 50.96], [-11.52, 5.86, 49.64], [-4.85, 0.57, 48.84], [-8.01, 7.21, 48.54], [-7.64, 0.96, 47.04], [-8.93, -2.16, 46.74], [-4.13, 2.3, 45.94], [-7.58, 8.27, 44.6], [-7.36, 1.63, 43.8], [-11.08, 6.92, 43.5], [-4.57, 1.24, 41.99], [-8.3, 6.54, 41.7], [-8.08, -0.1, 40.9], [-11.52, 5.86, 39.55], [-4.85, 0.57, 38.75], [-8.01, 7.21, 38.45], [-7.64, 0.96, 36.95], [-8.93, -2.16, 36.65], [-4.13, 2.3, 35.85], [-7.57, 8.33, 34.55], [-7.33, 1.57, 33.69], [-11.22, 6.63, 33.47], [-4.5, 1.42, 31.57], [-8.34, 6.42, 32.12], [-8.01, -0.52, 31.06]], "relaxed_positions_A": [[-9.39, 1.08, 6.94], [-11.27, -0.01, 8.49], [-11.27, 2.17, 10.04], [-9.39, 1.08, 13.15], [-11.26, 0.0, 14.7], [-11.26, 2.17, 16.26], [-9.39, 1.08, 19.34], [-11.26, 0.0, 20.89], [-11.26, 2.17, 22.45], [-9.38, 1.1, 25.52], [-11.3, -0.03, 27.0], [-11.24, 2.18, 28.65], [-11.27, 4.33, 6.94], [-13.15, 3.25, 8.49], [-13.14, 5.42, 10.04], [-11.26, 4.34, 13.15], [-13.14, 3.25, 14.7], [-13.14, 5.42, 16.26], [-11.26, 4.34, 19.34], [-13.14, 3.25, 20.89], [-13.14, 5.42, 22.45], [-11.28, 4.3, 25.49], [-13.19, 3.27, 27.02], [-13.13, 5.4, 28.66], [-5.63, 1.08, 6.94], [-7.51, -0.01, 8.49], [-7.51, 2.17, 10.04], [-5.63, 1.08, 13.15], [-7.51, 0.0, 14.7], [-7.51, 2.17, 16.26], [-5.63, 1.08, 19.34], [-7.51, 0.0, 20.89], [-7.51, 2.17, 22.45], [-5.66, 1.05, 25.55], [-7.56, -0.02, 27.07], [-7.53, 2.13, 28.75], [-7.51, 4.33, 6.94], [-9.39, 3.25, 8.49], [-9.39, 5.42, 10.04], [-7.51, 4.34, 13.15], [-9.39, 3.25, 14.7], [-9.39, 5.42, 16.26], [-7.51, 4.34, 19.34], [-9.39, 3.25, 20.89], [-9.39, 5.42, 22.45], [-7.5, 4.32, 25.53], [-9.37, 3.29, 27.06], [-9.4, 5.43, 28.68], [-9.39, 7.59, 6.94], [-11.27, 6.5, 8.49], [-9.39, -1.08, 10.04], [-9.39, 7.59, 13.15], [-11.26, 6.5, 14.7], [-9.39, -1.08, 16.26], [-9.39, 7.59, 19.34], [-11.26, 6.5, 20.89], [-9.39, -1.08, 22.45], [-9.36, 7.58, 25.54], [-11.24, 6.45, 27.03], [-9.49, -1.13, 28.58], [-1.88, 1.08, 6.94], [-3.76, -0.01, 8.49], [-3.76, 2.17, 10.04], [-1.88, 1.08, 13.15], [-3.75, 0.0, 14.7], [-3.75, 2.17, 16.26], [-1.88, 1.08, 19.34], [-3.75, 0.0, 20.89], [-3.75, 2.17, 22.45], [-1.91, 1.06, 25.54], [-3.78, 0.02, 27.11], [-3.74, 2.2, 28.67], [-3.76, 4.33, 6.94], [-5.64, 3.25, 8.49], [-5.63, 5.42, 10.04], [-3.75, 4.34, 13.15], [-5.63, 3.25, 14.7], [-5.63, 5.42, 16.26], [-3.75, 4.34, 19.34], [-5.63, 3.25, 20.89], [-5.63, 5.42, 22.45], [-3.77, 4.3, 25.51], [-5.63, 3.22, 27.06], [-5.63, 5.34, 28.64], [-5.63, 7.59, 6.94], [-7.51, 6.5, 8.49], [-5.63, -1.08, 10.04], [-5.63, 7.59, 13.15], [-7.51, 6.5, 14.7], [-5.63, -1.08, 16.26], [-5.63, 7.59, 19.34], [-7.51, 6.5, 20.89], [-5.63, -1.08, 22.45], [-5.67, 7.61, 25.55], [-7.52, 6.47, 27.1], [-5.64, -1.08, 28.77], [-11.27, -2.17, 6.94], [-1.88, 9.75, 8.49], [-13.14, -1.08, 10.04], [-11.26, -2.17, 13.15], [0.0, 0.0, 14.7], [-13.14, -1.08, 16.26], [-11.26, -2.17, 19.34], [0.0, 0.0, 20.89], [-13.14, -1.08, 22.45], [-11.26, -2.19, 25.49], [-13.13, -3.22, 27.06], [-13.13, -1.08, 28.68], [-13.14, 1.08, 6.94], [-1.88, 3.25, 8.49], [-1.88, 5.42, 10.04], [-13.14, 1.08, 13.15], [-1.88, 3.25, 14.7], [-1.88, 5.42, 16.26], [-13.14, 1.08, 19.34], [-1.88, 3.25, 20.89], [-1.88, 5.42, 22.45], [-13.15, 1.1, 25.49], [-1.85, 3.24, 27.06], [-1.94, 5.45, 28.61], [-1.88, 7.59, 6.94], [-3.76, 6.5, 8.49], [-3.76, 8.67, 10.04], [-1.88, 7.59, 13.15], [-3.75, 6.5, 14.7], [-3.75, 8.67, 16.26], [-1.88, 7.59, 19.34], [-3.75, 6.5, 20.89], [-3.75, 8.67, 22.45], [-1.91, 7.62, 25.5], [-3.79, 6.48, 27.01], [-3.72, 8.67, 28.71], [-2.42, 6.5, 54.49], [-4.26, 9.17, 53.71], [-6.14, 4.65, 53.72], [-14.54, 5.7, 52.04], [-3.28, 4.43, 51.84], [-4.97, 7.47, 50.95], [-6.52, 3.71, 49.63], [-1.73, 8.17, 48.83], [-3.01, 5.05, 48.53], [-4.52, 8.56, 47.03], [-5.8, 5.44, 46.73], [-14.15, 6.65, 45.93], [-2.58, 6.11, 44.58], [-2.36, -0.52, 43.79], [-6.08, 4.76, 43.49], [-14.59, 5.59, 41.98], [-3.3, 4.38, 41.69], [-4.95, 7.5, 40.89], [-6.52, 3.71, 39.54], [-1.73, 8.17, 38.74], [-3.01, 5.05, 38.44], [-4.52, 8.56, 36.94], [-5.8, 5.44, 36.64], [-14.15, 6.65, 35.84], [-2.58, 6.24, 34.54], [-2.42, -0.56, 33.65], [-6.12, 4.61, 33.5], [-14.68, 5.64, 31.41], [-3.25, 4.5, 31.93], [-5.31, 7.2, 30.94], [-10.56, 1.08, 54.49], [-12.4, 3.75, 53.71], [-1.13, 2.48, 53.72], [-9.54, 3.53, 52.04], [-11.42, -0.99, 51.84], [-13.1, 2.05, 50.95], [-1.51, 1.54, 49.63], [-9.86, 2.76, 48.83], [-11.15, -0.37, 48.53], [-12.65, 3.14, 47.03], [-0.8, 3.27, 46.73], [-9.15, 4.49, 45.93], [-10.71, 0.69, 44.58], [-12.37, 3.81, 43.79], [-1.08, 2.6, 43.49], [-9.58, 3.42, 41.98], [-11.43, -1.04, 41.69], [-13.09, 2.08, 40.89], [-1.51, 1.54, 39.54], [-9.86, 2.76, 38.74], [-11.15, -0.37, 38.44], [-12.65, 3.14, 36.94], [-0.8, 3.27, 36.64], [-9.15, 4.49, 35.84], [-10.62, 0.75, 34.49], [-12.46, 3.56, 33.55], [-1.12, 2.5, 33.5], [-9.47, 3.41, 31.27], [-11.36, -1.12, 31.97], [-13.19, 1.45, 30.82], [-5.55, -1.08, 54.49], [-7.39, 1.59, 53.71], [-11.14, 6.82, 53.72], [-4.53, 1.37, 52.04], [-8.29, 6.6, 51.84], [-8.09, -0.12, 50.95], [-11.52, 5.88, 49.63], [-4.86, 0.59, 48.83], [-8.02, 7.22, 48.53], [-7.65, 0.97, 47.03], [-8.93, -2.15, 46.73], [-4.14, 2.32, 45.93], [-7.59, 8.28, 44.58], [-7.37, 1.64, 43.79], [-11.09, 6.93, 43.49], [-4.58, 1.26, 41.98], [-8.3, 6.55, 41.69], [-8.08, -0.09, 40.89], [-11.52, 5.88, 39.54], [-4.86, 0.59, 38.74], [-8.02, 7.22, 38.44], [-7.65, 0.97, 36.94], [-8.93, -2.15, 36.64], [-4.14, 2.32, 35.84], [-7.59, 8.34, 34.57], [-7.34, 1.57, 33.66], [-11.24, 6.61, 33.47], [-4.5, 1.43, 31.57], [-8.36, 6.42, 32.09], [-8.02, -0.51, 31.07]], "largest_force_eV_per_A": 0.037}, "notes_on_the_results": {"warnings": ["In r²SCAN's narrower gaps the two crystals' bands overlap, so charge that passes between them may make the offsets too small."]}, "run_times": ["structure search with the learned potential PET-MAD and D3 (222 atoms): 239 s on 16 vCPUs (AMD EPYC).", "r²SCAN+rVV10 potentials and edges of a bulk crystal in our DFT code, 2 runs (3 to 12 atoms): 3 to 5 s each on 16 vCPUs (AMD EPYC).", "HSE06 band edges of a bulk crystal in our DFT code, 2 runs (3 to 12 atoms): 6 to 15 s each on 16 vCPUs (AMD EPYC, Intel Xeon).", "r²SCAN+rVV10 relaxation of a slab in our DFT code (222 atoms): 1,015 s on 60 vCPUs (Intel Xeon).", "r²SCAN+rVV10 single point of a slab in our DFT code (222 atoms): 360 s on 60 vCPUs (Intel Xeon).", "r²SCAN+rVV10 relaxation of a slab in our DFT code, 2 runs (90 to 132 atoms): 243 to 316 s each on 16 vCPUs (Intel Xeon).", "r²SCAN+rVV10 single point of a slab in our DFT code, 2 runs (90 to 132 atoms): 121 to 230 s each on 16 vCPUs (Intel Xeon).", "r²SCAN+rVV10 relaxation of a slab in our DFT code, with no result as it stopped with an error, 2 runs: 1,088 to 1,428 s each on 16 vCPUs (Intel Xeon).", "r²SCAN+rVV10 single point of a slab in our DFT code, with no result as it stopped with an error, 2 runs: 762 to 914 s each on 16 vCPUs (Intel Xeon)."]}